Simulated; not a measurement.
{"reaction": "TiI4 + SiHCl3 → Ti(SiCl3)I3 + HI", "what": "Silylation in the gas: the SiCl3 of SiHCl3 takes the place of I on Ti, and that leaves with its H.", "about": "One reaction of two uncharged molecules in the gas. The first is a precursor for atomic layer or chemical vapour deposition, a fragment of one or the product of its earlier exchanges, and the other a co-reactant, etchant, by-product or radical that it may meet. Such reactions run where doses overlap, and are only analogues of those on a surface. The reaction was listed by rule, so the same pair may react faster in another way, and its molecules may never have been made. Each is taken as a monomer, though some, such as BH3 and many of Al's, dimerise. Formulas show which atoms are joined, and no multiple bonds.", "method": {"program": "PySCF 2.15.1, in Gaussian basis sets with density fitting. Elements beyond Kr have scalar-relativistic core potentials, and lighter ones no relativity.", "search": "The learned potential OrbMol-v2 searched each molecule's shapes, conformers and spins. It sought the path from random guesses with the bonds half made, and by drawing the free molecules together, and followed each saddle down on both sides. Isomers of one complex are taken to interconvert freely.", "structures": "The lowest few forms of each molecule and the lowest path's saddles were relaxed in ωB97X-D3(BJ), in def2-TZVP with def2-SVP on C and H. So were that path's intermediates, and the reactants' complex and the deepest one where the potential binds them by over 34 kJ/mol, in one whole spin. That functional also gave the harmonic vibrations (by finite differences), the dipoles, the Mayer bond orders and the Hirshfeld charges, whose free atoms are spherical, spin-restricted Hartree–Fock ones.", "energies": "Single points on those structures in def2-TZVPD, with no counterpoise correction. ωB97M-V is the main method, and each molecule has the spin that is lowest in it. Open shells are unrestricted, and so is a singlet saddle, pair's complex or molecule with a partly filled d shell, where ωB97X-D3(BJ) finds that lower. Those states were tested for stability only in that functional, from which the others start. The d⁰ molecules of Cr, Ru and Os were tested too, unless a doubt says otherwise, but are taken as open shells only where all four functionals prefer that by 8 kJ/mol or more, since exact exchange favours it. Other singlet molecules are restricted and untested. r²SCAN has no exact exchange, and usually puts barriers too low. Spin–orbit coupling is left out, but for the levels of free O, OH and halogen atoms, which are from separate first-order PBE0 runs in our DFT code.", "CCSD(T)": "On restricted Hartree–Fock orbitals with a frozen core, in def2-TZVPP, plus MP2's change on going to def2-QZVPP. It isn't extrapolated to a complete basis. Transition metals' outer s and p shells, and the d shells of Ga to Br and In to I, are correlated in these valence bases with no counterpoise correction, which overbinds their saddles and complexes (by up to 26 kJ/mol, or 39%, in a few tests in MP2).", "thermal_terms": "Ideal gases at 1 bar, of rigid rotors with unscaled harmonic vibrations, each in one conformer. The entropy of modes under about 100 cm⁻¹ is damped by Grimme's formula. All the methods share these terms.", "rates": "Transition-state theory from the free reactants over each saddle, with Eckart's tunnelling. That is in series with their meeting, as hard spheres 5 Å across, and with the products' parting, by detailed balance with such a meeting (or for a single product, with its falling apart at kT/h). They're forward rates, in the limit of high pressure, with any complex in a steady state. An error of 10 kJ/mol changes one eightfold at 300 °C. The shared entropies' error can be tenfold too, and isn't in the spread."}, "known_errors": ["Against measurements on small molecules, ωB97M-V missed three of our five marks. Its reaction enthalpies are off by 7 kJ/mol on average (8%) in 27 cases with no transition metal, which passed, and by 20 (24%) in 14 with one, which missed. Its 16 rates of abstraction are off threefold on average, which passed. Its 12 other rates are off twentyfold, and their changes between like cases by 106%, which missed. The worst are its only two of transition metals: Ti(NMe2)4 with NH3 is ten million times too slow, for no known reason, and Fe(CO)4 with H2, which changes spin, 20,000 times too fast. Its 20 activation energies are off by 7 kJ/mol (42%), which missed. In that order CCSD(T), which lacks that Ti case, is off by 6%, 16%, elevenfold, eightfold and 21%. Four more cases have no calculated rate. Nearly all the rates are of silanes and germanes, and none is of Mo, W, Ru, Rh or Ir, nor of an exchange between centres, a silylation, an addition to an oxo or a transfer of O.", "In 47 random cases with a rate, most of them small, a separate search from other random starts gave one over ten times higher in 1 (2%), by 300,000 times, and over ten times lower in 2.", "DFT refines only the potential's lowest saddle for a stage, unless that fails. "], "molecules": {"TiI4": {"spin": "singlet", "reacting_bonds": ["Ti–I 2.49 Å, order 1.33"], "dipole_D": 0.0, "symmetry_number": 12}, "SiHCl3": {"spin": "singlet", "reacting_bonds": ["H–Si 1.47 Å, order 0.94"], "dipole_D": 0.83, "symmetry_number": 3}, "Ti(SiCl3)I3": {"spin": "singlet", "reacting_bonds": ["Ti–Si 2.49 Å, order 0.90"], "dipole_D": 2.3, "symmetry_number": 3}, "HI": {"spin": "singlet", "reacting_bonds": ["H–I 1.61 Å, order 0.99"], "dipole_D": 0.51, "symmetry_number": 1}}, "reaction_enthalpy_at_298_K_kJ_mol": {"ωB97M-V": 132.3, "PBE0-D3(BJ)": 140.6, "r²SCAN-D4": 160.3, "CCSD(T)": 153.8, "range": "28.0 kJ/mol, 19% of their mean size", "signs": "agree"}, "of_which_zero_point_kJ_mol": -8.9, "reaction_entropy_at_298_K_J_mol_K": -10.8, "ωB97M-V_reaction_free_energy_at_1_bar_kJ_mol": {"100 °C": 137.1, "200 °C": 139.1, "300 °C": 141.1, "400 °C": 143.2}, "paths": [{"whole_spin": "singlet", "tries": 192, "path": "The lowest found. A lower one may exist.", "stages": [{"saddle_between": "the reactants' complex and the products' complex, by descents in DFT", "imaginary_mode_cm-1": "766i", "enthalpy_over_the_free_reactants_at_298_K_kJ_mol": {"ωB97M-V": 191.3, "PBE0-D3(BJ)": 171.0, "r²SCAN-D4": 196.2, "range": "25.2 kJ/mol, 14% of their mean size", "signs": "agree"}, "of_which_zero_point_kJ_mol": -7.8, "entropy_at_298_K_J_mol_K": -151.6, "parting": ["Ti–I 2.82 Å, order 0.63", "H–Si 2.12 Å, order 0.06"], "forming": ["Ti–Si 2.62 Å, order 0.75", "H–I 1.66 Å, order 0.73"], "charge_on_the_first_reactants_atoms_e": 0.16, "structure_Å": "Ti 0.00 0.00 0.00; I 0.37 1.08 2.21; I -2.36 -1.42 -0.59; I 1.10 -2.31 0.17; I 1.22 1.18 -1.82; Cl -3.14 2.02 1.08; Si -1.57 2.09 -0.26; H -2.05 0.16 -0.99; Cl -2.49 2.28 -2.11; Cl -0.63 3.87 0.04"}]}], "rates": {"°C": [100, 200, 300, 400], "log10_rate_constant_cm3_per_molecule_and_s": {"ωB97M-V": [-41.1, -35.4, -31.7, -29.0], "PBE0-D3(BJ)": [-38.2, -33.2, -29.8, -27.5], "r²SCAN-D4": [-41.8, -35.9, -32.1, -29.4], "range": [3.6, 2.7, 2.3, 1.9]}, "ωB97M-V_log10_chance_per_collision": [-31.4, -25.8, -22.1, -19.5], "ωB97M-V_limited_at_300_°C_by": "a saddle", "ωB97M-V_tunnelling_factor_at_the_highest_saddle": [1.5, 1.3, 1.2, 1.1]}, "notes_on_the_results": {"doubts": ["TiI4 didn't converge in PW6B95-D3(BJ)."]}, "run_times": ["search over shapes, conformers and spins, with the learned potential OrbMol-v2, 4 runs (2 to 8 atoms): 7 to 23 s each on 4 vCPUs (AMD EPYC, Intel Xeon).", "ωB97X-D3(BJ) relaxations and vibrations, and single points in four functionals, in PySCF, 2 runs (5 atoms): 83 to 1,523 s each on 8 vCPUs (Intel Xeon).", "ωB97X-D3(BJ) relaxations and vibrations, and single points in four functionals, in PySCF (8 atoms): 881 s on 16 vCPUs (AMD EPYC).", "ωB97X-D3(BJ) relaxations and vibrations, and single points in four functionals, in PySCF (2 atoms): 11 s on 4 vCPUs (AMD EPYC).", "search for a reaction's path, with the learned potential OrbMol-v2, 2 runs (10 atoms): 157 to 376 s each on 16 vCPUs (AMD EPYC, Intel Xeon).", "ωB97X-D3(BJ) saddle search and vibrations, and single points in four functionals, in PySCF (10 atoms): 5,793 s on 16 vCPUs (AMD EPYC).", "CCSD(T) in a triple-zeta basis, and MP2 in that and a quadruple-zeta one, in PySCF (5 atoms): 2,501 s on 16 vCPUs (AMD EPYC).", "CCSD(T) in a triple-zeta basis, and MP2 in that and a quadruple-zeta one, in PySCF, 2 runs (2 to 5 atoms): 5 to 143 s each on 4 vCPUs (AMD EPYC).", "CCSD(T) in a triple-zeta basis, and MP2 in that and a quadruple-zeta one, in PySCF (8 atoms): 5,428 s on 32 vCPUs (AMD EPYC)."]}